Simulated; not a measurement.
{"formula": "BaCu3Si", "space_group": "P4/nmm", "property": "orbital make-up of the electronic states", "method": {"name": "r²SCAN, with Löwdin's projections of the states", "program": "our DFT code", "known_error": "In our tests on 61 crystals, our DFT code and VASP agreed within 0.05 eV on a centre and 1 point on a share nine times in ten, but another choice of orbitals often changes a share by 10 to 60% of itself, and typically moves a centre by 0.1 eV, or by 0.3 for an early metal's d and 0.7 for a metal's p."}, "notes": ["Our DFT code projects the states on free atoms' orbitals, made orthogonal by Löwdin's method, and our own script averages over energy, so counts and shares are approximate.", "A shell's centre is the mean energy of the middle 80% of its filled states, over all its element's atoms, and its marks are the means around their 10% and 90% points. Its count includes its share of the bonds, so a formally empty shell has one too.", "Energies are from the Fermi level, and states are counted down to −12 eV, or −17 for Ba 5p and Si 3p. A shell may have gaps between its marks, so its centre is a mean and needn't be a level. Weight in a distant band can pull a mark far out, and the centre too.", "Densities of states are of both spins, and are converged to about 5%, except beside narrow peaks and in dips. Those at the Fermi level are averaged over about 0.1 eV, so beside a steep edge they take in its tail.", "The empty d shell of Ba is projected on for the shares, and not for the counts.", "The d shell of Ba is wide enough to take in part of the neighbours' states, so its weight at the Fermi level can be too high.", "These states are calculated without spin–orbit coupling, which would split Ba 5p."], "caution": "Some of these results are doubtful; see the notes after them.", "structure": {"origin_choice": 2, "cell": {"a": 6.1, "c": 5.11}, "sites": [["Ba", "2a", 0.75, 0.25, 0], ["Cu", "2c", 0.25, 0.25, 0.2262], ["Cu", "4e", 0, 0, 0.5], ["Si", "2c", 0.25, 0.25, 0.7069]], "relaxed_in": "r²SCAN", "starting_structure": "a guess, made by putting other elements into a structure that a learned potential had relaxed, and scaling its cell"}, "values": {"filled_shells": {"Ba 5p": {"electrons_per_atom": 6.0, "centre_eV": -13.6, "lower_mark_eV": -13.8, "upper_mark_eV": -12.4}, "Cu 3d": {"electrons_per_atom": 9.8, "centre_eV": -3.28, "lower_mark_eV": -4.2, "upper_mark_eV": -2.4}, "Si 3p": {"electrons_per_atom": 3.7, "centre_eV": -3.27, "lower_mark_eV": -5.7, "upper_mark_eV": -1.1}}, "states_at_the_fermi_level_per_eV_per_atom": 0.43, "mean_states_per_eV_per_atom_in_ranges_from_the_fermi_level": {"−1.5 to 0 eV": 0.31, "−0.3 to 0 eV": 0.31, "0 to 0.3 eV": 0.63, "0 to 1.5 eV": 0.47}, "shares_at_the_fermi_level_percent": {"Ba 5d": 40, "Si 3p": 11, "Cu 3d": 8, "the rest": 41}, "states_at_the_fermi_level_per_eV_per_atom_of_its_element": {"Ba 5d": 0.87, "Cu 3d": 0.055, "Si 3p": 0.23}}, "ground_state": {"method": "r²SCAN", "program": "our DFT code", "energy_above_hull_meV_per_atom": 97, "magnetic_order": "none"}, "notes_on_the_results": {"notes": ["Within 1.5 eV of the Fermi level the density of states, per eV and atom and averaged over about 0.1 eV, is highest (0.66) at +0.20 eV. Within 1.5 eV of the Fermi level it is lowest (0.13) at −0.80 eV.", "The rest of the states lies in shells that aren't named, such as most elements' outer s, or in no orbital, as between the atoms. At the Fermi level it is so large that the named shells are a poor description. Most metals' empty p shells aren't projected on, so their neighbours' counts and shares take in part of that weight."]}, "run_times": {"this_property": ["Our DFT code, r²SCAN single point with density of states, 2 runs (10 atoms, 252 k-points, 1,573-point k-mesh for the density of states): 19 to 23 s each on 16 vCPUs (AMD EPYC).", "Of these, the runs added for the analysis of the shells (methods run: r²SCAN) used 6.1 vCPU-minutes.", "Of these, the runs added for the analysis of the Fermi level (methods run: r²SCAN) used 5.1 vCPU-minutes.", "A calculation may also rest on runs that weren't added for it."]}}